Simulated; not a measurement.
{"material": "I4/mcm BaTe₂(101) on C2/c Ba₂ZnO₃(001)", "family": "junctions of semiconductors and insulators", "design": {"substrate": "Ba2ZnO3", "film": "BaTe2", "fit": 1}, "method": "One abrupt interface between two stoichiometric slabs in vacuum, at 0 K, with the film strained to the substrate. Indices are on the axes of each space group's standard setting. Each crystal was relaxed beforehand in r²SCAN+rVV10 in VASP. The learned potential PET-MAD ranked its faces and endings, and with D3 chose the arrangement, and but for magnetic metals and some other magnets set the film's thinning and inner displacements and each slab's far face, which DFT holds as they are. r²SCAN+rVV10 in our DFT code (PAW, 480 eV, dipole correction) relaxed up to 6 Å on each side of the interface, and the same atoms of each slab alone, for up to three pairs of endings. The values are those of the pair with the highest work of separation less the cost of its two cuts, which is the potential's less what the bare slabs gain in DFT. Band edges are those of the unstrained bulk crystals in HSE06, plus any spin–orbit shift from r²SCAN in VASP, lined up by the atoms' potentials in each slab's middle, and followed to the interface along any field there.", "check_against_measurements": {"summary": "The valence offsets were compared with published measurements on 103 pairs, whatever face was measured, and the conduction offsets on 40, many of them derived from measured gaps. They were 0.91 and 0.93 eV off (root mean square). Half of the valence offsets were within 0.38 eV, but 19 missed by over 1 eV, and the worst by 3.9 eV. Sorted afterwards, those with a face that is said to be made neutral by a partly filled plane, or with a warning of a field, did no better than predicting no change, and those with a gap of over 6 eV were about 1.2 eV off. The work and the dipole are unchecked. About a fifth of the library was added after this comparison: most of its magnets, ordered alloys and semimetals, every crystal of over 24 atoms, and those with Pr, Nd or a noble gas.", "properties": {"valence offset": {"bar": "missed, with a mean error in a change of 0.92 eV, against a bar of 0.35 and 1.76 for predicting no change", "least_change_taken_as_resolved": "0.95 eV"}, "conduction offset": {"bar": "missed, with a mean error in a change of 0.70 eV, against a bar of 0.35 and 1.42 for predicting no change", "least_change_taken_as_resolved": "0.95 eV"}}}, "known_limit": "Our DFT code often warns that a k-mesh, which is shifted off Γ, lacks the crystal's symmetry. For 107 bulk crystals with that warning, the HSE06 gaps were within 0.1 eV of VASP's. Its effect on the slabs is untested.", "warnings": ["Nothing tests how far the two crystals would react in time, or whether this interface could be grown. Other faces, endings or oxygen contents can give very different values."], "caution": "Some of these results are doubtful; see the notes after them.", "substrate": {"formula": "Ba2ZnO3", "space_group": "C2/c", "lattice_lengths_A": [5.803, 11.328, 12.557], "face": "(001)", "cells_in_the_ending": 1, "outer_planes_before_relaxing": "O, Ba at 0.5 Å, BaO at 1.4 Å, Zn at 1.6 Å", "on_the_relaxed_bare_face": "each element's outermost atom lies at a depth of 0.0 Å for O, 0.3 Å for Ba and 1.3 Å for Zn", "hse06_gap_eV": 4.47, "r2scan_rvv10_gap_without_spin_orbit_coupling_eV": 3.44, "spin_orbit_coupling_included": true, "bare_ionisation_energy_eV": 5.21, "bare_electron_affinity_eV": 0.74}, "film": {"formula": "BaTe2", "space_group": "I4/mcm", "lattice_lengths_A": [7.206, 7.206, 8.941], "face": "(101)", "cells_in_the_ending": 1, "outer_planes_before_relaxing": "Te, Ba at 0.6 Å, Te at 1.3 Å, Te at 2.8 Å", "on_the_relaxed_bare_face": "each element's outermost atom lies at a depth of 0.0 Å for Te and 0.6 Å for Ba", "note": "The lattice lengths are the unstrained crystal's, and the bare levels the strained film's.", "hse06_gap_eV": 1.08, "r2scan_rvv10_gap_without_spin_orbit_coupling_eV": 0.75, "spin_orbit_coupling_included": true, "bare_ionisation_energy_eV": 4.45, "bare_electron_affinity_eV": 3.37}, "fit": "3 cells of BaTe₂(101) on 4 of Ba₂ZnO₃(001), with [10-1] along [100], in 131.5 Å² and 216 atoms; the film is strained by +4.8% and +1.1% in the plane and −2.2% along its normal", "values": {"valence_offset_eV": 2.21, "conduction_offset_eV": -1.18, "work_of_separation_J_per_m2": 0.81, "shortest_distance_across_A": 2.13, "interface_dipole_eV": 1.46, "alignment": "straddling (type I), with the lower conduction edge in BaTe₂ and the higher valence edge in BaTe₂"}, "standard_errors": {"valence_offset_eV": 0.06, "conduction_offset_eV": 0.06, "interface_dipole_eV": 0.06}, "definitions": {"valence_offset_eV": "The film's valence edge less the substrate's.", "conduction_offset_eV": "The film's conduction edge less the substrate's.", "work_of_separation_J_per_m2": "The energy to part the interface into two relaxed slabs, with the film still strained.", "shortest_distance_across_A": "The shortest distance between an atom of the substrate and one of the film.", "interface_dipole_eV": "How far joining raises the film's levels against the substrate's, from where a common vacuum level puts them.", "standard_errors": "Rough allowances for tied endings, a field in a slab, charge in r²SCAN's bands or a semimetal's gap on the k-mesh. They aren't statistical, and leave out the method's own error."}, "search": ["the learned potential PET-MAD, with D3's dispersion, relaxed 32 placings, and has a work of separation of 0.81 J/m² for this one", "Ba₂ZnO₃ ends, before relaxing and in one cell of its face, in O, Ba at 0.5 Å, BaO at 1.4 Å, Zn at 1.6 Å", "BaTe₂ ends, before relaxing and in one cell of its face, in Te, Ba at 0.6 Å, Te at 1.3 Å, Te at 2.8 Å"], "other_endings": [], "bonding": "shortest distance across 2.13 Å (Te–O, the film's atom first); contacts within 1.17 times their covalent radii and 0.7 Å of both atoms' shortest: Te–O 0.8 per nm² at 2.13 Å, Ba–O 2.3 per nm² at 2.43–2.49 Å, Te–Ba 6.8 per nm² at 3.45–4.11 Å", "structure": {"cell_A": [[11.606, 0.0, 0.0], [5.803, 11.328, 0.0], [0.0, 0.0, 53.76]], "symbols": "O Ba O Ba Zn O O Zn Ba O Ba O O Ba O Ba Zn O O Zn Ba O Ba O O Ba O Ba Zn O O Zn Ba O Ba O O Ba O Ba Zn O O Zn Ba O Ba O O Ba O Ba Zn O O Zn Ba O Ba O O Ba O Ba Zn O O Zn Ba O Ba O O Ba O Ba Zn O O Zn Ba O Ba O O Ba O Ba Zn O O Zn Ba O Ba O O Ba O Ba Zn O O Zn Ba O Ba O O Ba O Ba Zn O O Zn Ba O Ba O O Ba O Ba Zn O O Zn Ba O Ba O O Ba O Ba Zn O O Zn Ba O Ba O Te Ba Te Te Ba Te Te Ba Te Te Ba Te Te Ba Te Te Ba Te Te Ba Te Te Ba Te Te Ba Te Te Ba Te Te Ba Te Te Ba Te Te Ba Te Te Ba Te Te Ba Te Te Ba Te Te Ba Te Te Ba Te Te Ba Te Te Ba Te Te Ba Te Te Ba Te Te Ba Te Te Ba Te", "substrate_atoms": 144, "positions_from_the_learned_potential_A": [[6.51, 4.36, 7.06], [3.18, 4.28, 7.37], [2.92, 1.95, 8.22], [6.13, 2.32, 8.43], [3.25, 0.02, 8.39], [10.71, 11.28, 9.52], [4.86, 4.57, 9.55], [6.51, 11.31, 10.64], [3.59, 2.31, 10.82], [6.76, 1.92, 11.03], [6.49, 4.48, 11.74], [3.44, 4.55, 12.28], [3.75, 1.12, 13.14], [0.7, 1.18, 13.65], [6.2, 3.73, 14.37], [3.6, 3.34, 14.62], [6.5, 5.64, 14.75], [8.14, 5.63, 15.84], [2.33, 1.08, 15.84], [3.97, 5.64, 16.93], [6.86, 3.34, 17.06], [4.26, 3.73, 17.31], [3.96, 1.18, 18.03], [0.92, 1.12, 18.54], [7.03, 4.55, 19.41], [3.94, 4.46, 19.95], [3.79, 1.87, 20.65], [6.9, 2.33, 20.84], [9.83, 11.28, 21.09], [11.37, 11.13, 22.36], [5.56, 4.6, 22.14], [1.49, 0.07, 23.22], [4.34, 2.26, 23.26], [1.8, 1.96, 23.37], [6.98, 4.3, 24.42], [3.91, 4.35, 24.67], [9.41, 10.02, 7.06], [6.08, 9.94, 7.37], [5.82, 7.61, 8.22], [9.03, 7.99, 8.43], [6.15, 5.69, 8.39], [7.81, 5.61, 9.52], [7.77, 10.24, 9.55], [3.6, 5.65, 10.64], [6.49, 7.97, 10.82], [9.66, 7.58, 11.03], [9.4, 10.14, 11.74], [6.34, 10.21, 12.28], [6.65, 6.78, 13.14], [3.6, 6.84, 13.65], [9.11, 9.39, 14.37], [6.51, 9.0, 14.62], [9.4, 11.31, 14.75], [11.04, 11.3, 15.84], [5.23, 6.74, 15.84], [6.87, 11.31, 16.93], [9.76, 9.0, 17.06], [7.16, 9.39, 17.31], [6.87, 6.84, 18.03], [3.82, 6.78, 18.54], [9.93, 10.21, 19.41], [6.88, 10.13, 19.91], [6.53, 7.58, 20.56], [9.85, 8.01, 20.87], [6.8, 5.66, 21.01], [8.45, 5.78, 22.03], [8.49, 10.24, 22.11], [4.22, 5.7, 23.3], [7.24, 7.95, 23.08], [4.65, 7.58, 23.3], [10.02, 10.02, 24.58], [7.35, 10.13, 24.76], [12.31, 4.36, 7.06], [8.98, 4.28, 7.37], [8.72, 1.95, 8.22], [11.93, 2.32, 8.43], [9.06, 0.02, 8.39], [16.51, 11.28, 9.52], [10.67, 4.57, 9.55], [12.31, 11.31, 10.64], [9.39, 2.31, 10.82], [12.56, 1.92, 11.03], [12.3, 4.48, 11.74], [9.24, 4.55, 12.28], [9.55, 1.12, 13.14], [6.5, 1.18, 13.65], [12.01, 3.73, 14.37], [9.41, 3.34, 14.62], [12.3, 5.64, 14.75], [13.94, 5.63, 15.84], [8.14, 1.08, 15.84], [9.77, 5.64, 16.93], [12.67, 3.34, 17.06], [10.07, 3.73, 17.31], [9.77, 1.18, 18.03], [6.72, 1.12, 18.54], [12.83, 4.55, 19.41], [9.75, 4.5, 19.95], [9.62, 1.93, 20.66], [12.61, 2.3, 20.86], [9.8, 0.02, 21.06], [17.2, 11.24, 22.23], [11.3, 4.65, 22.16], [7.32, 0.09, 23.32], [10.01, 2.4, 23.48], [7.6, 2.03, 23.27], [12.93, 4.32, 24.16], [9.52, 4.67, 24.75], [15.21, 10.02, 7.06], [11.88, 9.94, 7.37], [11.62, 7.61, 8.22], [14.84, 7.99, 8.43], [11.96, 5.69, 8.39], [13.61, 5.61, 9.52], [13.57, 10.24, 9.55], [9.41, 5.65, 10.64], [12.29, 7.97, 10.82], [15.46, 7.58, 11.03], [15.2, 10.14, 11.74], [12.14, 10.21, 12.28], [12.45, 6.78, 13.14], [9.4, 6.84, 13.65], [14.91, 9.39, 14.37], [12.31, 9.0, 14.62], [15.2, 11.31, 14.75], [16.84, 11.3, 15.84], [11.04, 6.74, 15.84], [12.68, 11.31, 16.93], [15.57, 9.0, 17.06], [12.97, 9.39, 17.31], [12.67, 6.84, 18.03], [9.62, 6.78, 18.54], [15.73, 10.21, 19.41], [12.71, 10.16, 19.94], [12.4, 7.59, 20.64], [15.5, 7.97, 20.84], [12.63, 5.67, 21.04], [14.19, 5.62, 22.17], [14.31, 10.27, 22.06], [9.99, 5.8, 23.25], [12.96, 8.09, 23.37], [10.34, 7.7, 23.57], [16.08, 9.88, 24.19], [13.53, 10.2, 24.79], [7.94, 7.44, 46.7], [5.46, 10.2, 46.13], [2.72, 0.54, 45.8], [9.36, 9.38, 44.51], [12.9, 10.33, 43.48], [16.29, 9.34, 42.92], [0.13, 0.04, 41.43], [9.37, 10.36, 40.78], [7.01, 7.59, 40.17], [2.38, 1.78, 38.67], [5.84, 10.33, 38.05], [9.28, 9.32, 37.41], [4.7, 0.04, 35.94], [13.94, 10.36, 35.29], [11.58, 0.04, 34.68], [6.95, 9.33, 33.18], [10.41, 10.33, 32.57], [2.24, 1.77, 31.92], [9.17, 0.14, 30.49], [6.71, 10.32, 29.58], [4.08, 0.22, 29.4], [10.93, 9.33, 28.07], [13.93, 10.34, 27.18], [6.96, 8.64, 26.32], [13.74, 11.22, 46.7], [5.46, 2.64, 46.13], [8.52, 4.31, 45.8], [9.36, 1.83, 44.51], [12.9, 2.77, 43.48], [4.68, 1.78, 42.92], [5.93, 3.82, 41.43], [9.37, 2.81, 40.78], [7.01, 0.04, 40.17], [8.19, 5.55, 38.67], [5.84, 2.78, 38.05], [9.28, 1.77, 37.41], [10.5, 3.82, 35.94], [2.33, 2.81, 35.29], [5.78, 3.82, 34.68], [6.95, 1.78, 33.18], [10.41, 2.78, 32.57], [8.04, 5.55, 31.92], [3.4, 3.92, 30.59], [6.78, 2.83, 29.76], [10.33, 3.47, 28.91], [11.52, 1.71, 27.06], [3.43, 3.76, 27.06], [6.07, 1.74, 26.5], [2.13, 3.67, 46.7], [11.27, 6.42, 46.13], [14.33, 8.09, 45.8], [3.56, 5.61, 44.51], [7.09, 6.55, 43.48], [10.49, 5.56, 42.92], [11.73, 7.6, 41.43], [3.56, 6.58, 40.78], [12.81, 3.82, 40.17], [13.99, 9.33, 38.67], [11.64, 6.55, 38.05], [3.47, 5.55, 37.41], [4.7, 7.6, 35.94], [8.13, 6.58, 35.29], [11.58, 7.59, 34.68], [12.76, 5.55, 33.18], [4.6, 6.55, 32.57], [13.85, 9.32, 31.92], [9.23, 7.54, 30.33], [12.55, 6.6, 29.9], [4.41, 7.67, 29.34], [6.07, 5.96, 27.88], [9.66, 6.2, 26.74], [13.07, 6.76, 26.57]], "relaxed_positions_A": [[6.51, 4.36, 7.06], [3.18, 4.28, 7.37], [2.92, 1.95, 8.22], [6.13, 2.32, 8.43], [3.25, 0.02, 8.39], [10.71, 11.28, 9.52], [4.86, 4.57, 9.55], [6.51, 11.31, 10.64], [3.59, 2.31, 10.82], [6.76, 1.92, 11.03], [6.49, 4.48, 11.74], [3.44, 4.55, 12.28], [3.75, 1.12, 13.14], [0.7, 1.18, 13.65], [6.2, 3.73, 14.37], [3.6, 3.34, 14.62], [6.5, 5.64, 14.75], [8.14, 5.63, 15.84], [2.33, 1.08, 15.84], [3.97, 5.64, 16.93], [6.86, 3.34, 17.06], [4.26, 3.73, 17.31], [3.96, 1.18, 18.03], [0.92, 1.12, 18.54], [7.03, 4.55, 19.41], [3.93, 4.47, 19.94], [3.78, 1.88, 20.65], [6.89, 2.33, 20.84], [9.82, 11.28, 21.09], [11.35, 11.13, 22.37], [5.55, 4.59, 22.13], [1.49, 0.08, 23.21], [4.33, 2.26, 23.24], [1.79, 1.96, 23.37], [6.97, 4.32, 24.39], [3.92, 4.36, 24.66], [9.41, 10.02, 7.06], [6.08, 9.94, 7.37], [5.82, 7.61, 8.22], [9.03, 7.99, 8.43], [6.15, 5.69, 8.39], [7.81, 5.61, 9.52], [7.77, 10.24, 9.55], [3.6, 5.65, 10.64], [6.49, 7.97, 10.82], [9.66, 7.58, 11.03], [9.4, 10.14, 11.74], [6.34, 10.21, 12.28], [6.65, 6.78, 13.14], [3.6, 6.84, 13.65], [9.11, 9.39, 14.37], [6.51, 9.0, 14.62], [9.4, 11.31, 14.75], [11.04, 11.3, 15.84], [5.23, 6.74, 15.84], [6.87, 11.31, 16.93], [9.76, 9.0, 17.06], [7.16, 9.39, 17.31], [6.87, 6.84, 18.03], [3.82, 6.78, 18.54], [9.93, 10.21, 19.41], [6.87, 10.14, 19.9], [6.53, 7.59, 20.56], [9.84, 8.01, 20.87], [6.79, 5.66, 21.01], [8.44, 5.79, 22.04], [8.48, 10.24, 22.13], [4.22, 5.72, 23.3], [7.24, 7.96, 23.06], [4.64, 7.6, 23.3], [10.03, 10.01, 24.55], [7.37, 10.12, 24.76], [12.31, 4.36, 7.06], [8.98, 4.28, 7.37], [8.72, 1.95, 8.22], [11.93, 2.32, 8.43], [9.06, 0.02, 8.39], [16.51, 11.28, 9.52], [10.67, 4.57, 9.55], [12.31, 11.31, 10.64], [9.39, 2.31, 10.82], [12.56, 1.92, 11.03], [12.3, 4.48, 11.74], [9.24, 4.55, 12.28], [9.55, 1.12, 13.14], [6.5, 1.18, 13.65], [12.01, 3.73, 14.37], [9.41, 3.34, 14.62], [12.3, 5.64, 14.75], [13.94, 5.63, 15.84], [8.14, 1.08, 15.84], [9.77, 5.64, 16.93], [12.67, 3.34, 17.06], [10.07, 3.73, 17.31], [9.77, 1.18, 18.03], [6.72, 1.12, 18.54], [12.83, 4.55, 19.41], [9.74, 4.51, 19.94], [9.6, 1.95, 20.67], [12.61, 2.3, 20.86], [9.79, 0.02, 21.05], [17.2, 11.25, 22.23], [11.29, 4.65, 22.15], [7.31, 0.09, 23.32], [10.0, 2.4, 23.46], [7.56, 2.05, 23.3], [12.92, 4.32, 24.15], [9.52, 4.66, 24.75], [15.21, 10.02, 7.06], [11.88, 9.94, 7.37], [11.62, 7.61, 8.22], [14.84, 7.99, 8.43], [11.96, 5.69, 8.39], [13.61, 5.61, 9.52], [13.57, 10.24, 9.55], [9.41, 5.65, 10.64], [12.29, 7.97, 10.82], [15.46, 7.58, 11.03], [15.2, 10.14, 11.74], [12.14, 10.21, 12.28], [12.45, 6.78, 13.14], [9.4, 6.84, 13.65], [14.91, 9.39, 14.37], [12.31, 9.0, 14.62], [15.2, 11.31, 14.75], [16.84, 11.3, 15.84], [11.04, 6.74, 15.84], [12.68, 11.31, 16.93], [15.57, 9.0, 17.06], [12.97, 9.39, 17.31], [12.67, 6.84, 18.03], [9.62, 6.78, 18.54], [15.73, 10.21, 19.41], [12.7, 10.17, 19.94], [12.4, 7.61, 20.64], [15.5, 7.97, 20.83], [12.62, 5.68, 21.04], [14.18, 5.64, 22.18], [14.3, 10.27, 22.06], [9.99, 5.79, 23.25], [12.96, 8.09, 23.34], [10.34, 7.7, 23.57], [16.08, 9.9, 24.17], [13.53, 10.2, 24.79], [7.99, 7.42, 46.69], [5.52, 10.17, 46.11], [2.77, 0.51, 45.79], [9.41, 9.36, 44.5], [12.95, 10.3, 43.47], [16.34, 9.31, 42.91], [0.18, 0.02, 41.42], [9.42, 10.34, 40.77], [7.06, 7.57, 40.16], [2.44, 1.75, 38.66], [5.89, 10.31, 38.04], [9.33, 9.3, 37.4], [4.75, 0.02, 35.93], [13.99, 10.34, 35.28], [11.63, 0.02, 34.67], [7.01, 9.3, 33.17], [10.46, 10.31, 32.55], [2.29, 1.75, 31.91], [9.22, 0.14, 30.48], [6.76, 10.33, 29.56], [4.19, 0.31, 29.28], [10.96, 9.32, 28.1], [13.97, 10.28, 27.18], [6.98, 8.69, 26.29], [13.79, 11.19, 46.69], [5.52, 2.62, 46.11], [8.58, 4.29, 45.79], [9.41, 1.81, 44.5], [12.95, 2.75, 43.47], [4.74, 1.76, 42.91], [5.98, 3.8, 41.42], [9.42, 2.78, 40.77], [7.06, 0.02, 40.16], [8.24, 5.53, 38.66], [5.89, 2.75, 38.04], [9.33, 1.75, 37.4], [10.55, 3.8, 35.93], [2.38, 2.78, 35.28], [5.83, 3.79, 34.67], [7.01, 1.75, 33.17], [10.46, 2.75, 32.55], [8.09, 5.52, 31.91], [3.45, 3.89, 30.58], [6.85, 2.85, 29.77], [10.39, 3.43, 28.9], [11.59, 1.7, 27.04], [3.45, 3.81, 27.03], [6.09, 1.7, 26.52], [2.19, 3.64, 46.69], [11.32, 6.4, 46.11], [14.38, 8.06, 45.79], [3.61, 5.58, 44.5], [7.14, 6.52, 43.47], [10.54, 5.53, 42.91], [11.79, 7.57, 41.42], [3.61, 6.56, 40.77], [12.86, 3.79, 40.16], [14.04, 9.3, 38.66], [11.69, 6.53, 38.04], [3.52, 5.52, 37.4], [4.75, 7.57, 35.93], [8.18, 6.56, 35.28], [11.63, 7.57, 34.67], [12.81, 5.53, 33.17], [4.65, 6.53, 32.55], [13.9, 9.3, 31.91], [9.27, 7.55, 30.31], [12.58, 6.58, 29.9], [4.45, 7.65, 29.35], [6.09, 5.92, 27.9], [9.64, 6.19, 26.72], [13.04, 6.77, 26.58]], "largest_force_eV_per_A": 0.073}, "notes_on_the_results": {"warnings": ["The slab of BaTe₂ carries a field, by which its levels are put 0.38 eV higher at the interface than in its middle. The values are less sure for that.", "Alone, the slab of BaTe₂ has states deep in its gap, as a face that isn't fully reconstructed does. Its bare levels, the dipole and the work may therefore be far from a real surface's, and so may the line-up where the crystals hardly bond.", "The joined cell has next to no gap in r²SCAN, so the offsets depend on how the states there are filled.", "The joined cell has rearranged, moving an atom of Te in BaTe₂ by 1.3 Å, and another search could end elsewhere.", "Alone, the slab of BaTe₂ has rearranged, moving an atom of Te by 1.5 Å. Its bare levels are that slab's, and the work is measured against it."]}, "run_times": ["structure search with the learned potential PET-MAD and D3 (216 atoms): 377 s on 16 vCPUs (AMD EPYC).", "r²SCAN+rVV10 potentials and edges of a bulk crystal in our DFT code, 2 runs (6 to 24 atoms): 13 to 14 s each on 16 vCPUs (AMD EPYC, Intel Xeon).", "HSE06 band edges of a bulk crystal in our DFT code (24 atoms): 9 s on 60 vCPUs (AMD EPYC).", "HSE06 band edges of a bulk crystal in our DFT code (6 atoms): 25 s on 16 vCPUs (AMD EPYC).", "r²SCAN+rVV10 relaxation of a slab in our DFT code, 3 runs (72 to 216 atoms): 111 to 1,064 s each on 16 vCPUs (AMD EPYC).", "r²SCAN+rVV10 single point of a slab in our DFT code, 3 runs (72 to 216 atoms): 51 to 293 s each on 16 vCPUs (AMD EPYC)."]}